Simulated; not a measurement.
{"formula": "AgSb3S5", "space_group": "C2/m", "property": "band gap", "method": {"name": "HSE06, without phonons or spin–orbit coupling, but for the values that name the coupling", "program": "dft", "known_error": "In our tests on 80 compounds of Cu or Ag, HSE06 missed the measured gap by 0.35 eV on average, and was usually too narrow."}, "notes": ["HSE06's band edges were sought on its k-mesh, at points where the ground state's bands lie at or near their edges, and where its own levels pointed to a narrower gap. So a place that symmetry doesn't fix is usually taken from those bands, and is only rough.", "The change that spin–orbit coupling makes to the gap is from HSE06 made self-consistent with it.", "Coordinates of k are in the reciprocal axes of the conventional cell."], "structure": {"cell": {"a": 13.368, "b": 3.936, "c": 16.307, "beta": 96.68}, "sites": [["Ag", "2a", 0, 0, 0], ["Ag", "2d", 0, 0.5, 0.5], ["Sb", "4i", 0.0201, 0, 0.2871], ["Sb", "4i", 0.2449, 0, 0.613], ["Sb", "4i", 0.285, 0, 0.1057], ["S", "4i", 0.0748, 0, 0.863], ["S", "4i", 0.145, 0, 0.4413], ["S", "4i", 0.3452, 0, 0.9671], ["S", "4i", 0.3515, 0, 0.7538], ["S", "4i", 0.4051, 0, 0.3528]], "relaxed_in": "r²SCAN", "starting_structure": "a guess, made by putting other elements into another crystal's structure, and relaxing or resizing it with learned potentials"}, "values": {"band_gap_eV": 0.68, "gap_type": "indirect, but nearly direct", "valence_top_at": "near k = (1, 0, −0.2)", "conduction_bottom_at": "zone-boundary point k = (1, 0, −0.5)", "least_direct_gap_eV": 0.71, "least_direct_gap_at": "near k = (1, 0, −0.2)", "band_gap_with_spin_orbit_eV": 0.61, "least_direct_gap_with_spin_orbit_eV": 0.63}, "ground_state": {"method": "r²SCAN", "program": "dft", "energy_above_hull_meV_per_atom": 35, "band_gap_eV": 0.4, "band_gap_with_spin_orbit_eV": 0.34, "magnetic_order": "none"}, "notes_on_the_results": {"notes": ["At their nearest, the two edges' k-points lie 0.12 Å⁻¹ apart.", "The coupling changes the ground state's gap, and its direct gaps on average, by so little that the bands are taken not to be inverted by it."]}, "run_times": {"this_property": ["HSE06 single point with band energies (18 atoms, 40 k-points, bands at 7 k-points): 30 s on 32 vCPUs (AMD EPYC).", "HSE06 single point with band energies, 2 runs (18 atoms): 31 s (24 k-points, bands at 7 k-points) and 34 s (15 k-points, bands at 9 k-points) on 16 vCPUs (AMD EPYC).", "HSE06 single point (18 atoms, 40 k-points): 2.2 min on 32 vCPUs (AMD EPYC).", "HSE06 single point, 2 runs (18 atoms): 67 s (15 k-points) and 2.2 min (24 k-points) on 16 vCPUs.", "HSE06+SOC single point with band energies (18 atoms, 24 k-points, bands at 2 k-points): 4.7 min on 16 vCPUs (AMD EPYC).", "Together these used 3.9 vCPU-hours."]}}